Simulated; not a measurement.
{"material": "F-43m AlAs(100) on Fm-3m NiO(100)", "family": "junctions of semiconductors and insulators", "design": {"substrate": "NiO", "film": "AlAs", "fit": 1}, "method": "One abrupt interface between two stoichiometric slabs in vacuum, at 0 K, with the film strained to the substrate. Indices are on the axes of each space group's standard setting. Each crystal was relaxed beforehand in r²SCAN+rVV10 in VASP. The learned potential PET-MAD ranked its faces and endings, and with D3 chose the arrangement, and but for magnetic metals and some other magnets set the film's thinning and inner displacements and each slab's far face, which DFT holds as they are. r²SCAN+rVV10 in our DFT code (PAW, 480 eV, dipole correction) relaxed up to 6 Å on each side of the interface, and the same atoms of each slab alone, for up to three pairs of endings. The values are those of the pair with the highest work of separation less the cost of its two cuts, which is the potential's less what the bare slabs gain in DFT. Band edges are those of the unstrained bulk crystals in HSE06, plus any spin–orbit shift from r²SCAN in VASP, lined up by the atoms' potentials in each slab's middle, and followed to the interface along any field there.", "check_against_measurements": {"summary": "The valence offsets were compared with published measurements on 103 pairs, whatever face was measured, and the conduction offsets on 40, many of them derived from measured gaps. They were 0.91 and 0.93 eV off (root mean square). Half of the valence offsets were within 0.38 eV, but 19 missed by over 1 eV, and the worst by 3.9 eV. Sorted afterwards, those with a face that is said to be made neutral by a partly filled plane, or with a warning of a field, did no better than predicting no change, and those with a gap of over 6 eV were about 1.2 eV off. The work and the dipole are unchecked. About a fifth of the library was added after this comparison: most of its magnets, ordered alloys and semimetals, every crystal of over 24 atoms, and those with Pr, Nd or a noble gas.", "properties": {"valence offset": {"bar": "missed, with a mean error in a change of 0.92 eV, against a bar of 0.35 and 1.76 for predicting no change", "least_change_taken_as_resolved": "0.95 eV"}, "conduction offset": {"bar": "missed, with a mean error in a change of 0.70 eV, against a bar of 0.35 and 1.42 for predicting no change", "least_change_taken_as_resolved": "0.95 eV"}}}, "known_limit": "Our DFT code often warns that a k-mesh, which is shifted off Γ, lacks the crystal's symmetry. For 107 bulk crystals with that warning, the HSE06 gaps were within 0.1 eV of VASP's. Its effect on the slabs is untested.", "warnings": ["HSE06 can miss a magnet's gap by over 1 eV. It makes those of iron(III)'s and chromium(III)'s oxides too wide, and those of manganese(II)'s compounds too narrow.", "Nothing tests how far the two crystals would react in time, or whether this interface could be grown. Other faces, endings or oxygen contents can give very different values."], "caution": "Some of these results are doubtful; see the notes after them.", "substrate": {"formula": "NiO", "space_group": "Fm-3m", "lattice_lengths_A": [4.149, 4.149, 4.149], "face": "(100)", "cells_in_the_ending": 1, "outer_planes_before_relaxing": "Ni₂O₂, Ni₂O₂ at 2.1 Å", "on_the_relaxed_bare_face": "each element's outermost atom lies at a depth of 0.0 Å for O and 0.0 Å for Ni", "space_group_note": "The group is that without the spins. The cell was relaxed in a magnetic order of lower symmetry.", "hse06_gap_eV": 4.63, "r2scan_rvv10_gap_without_spin_orbit_coupling_eV": 2.4, "spin_orbit_coupling_included": false, "bare_ionisation_energy_eV": 6.06, "bare_electron_affinity_eV": 1.43}, "film": {"formula": "AlAs", "space_group": "F-43m", "lattice_lengths_A": [5.667, 5.667, 5.667], "face": "(100)", "cells_in_the_ending": 2, "outer_planes_before_relaxing": "Al, As₂ at 1.4 Å, Al₂ at 2.8 Å", "on_the_relaxed_bare_face": "each element's outermost atom lies at a depth of 0.0 Å for As and 0.2 Å for Al", "note": "The lattice lengths are the unstrained crystal's, and the bare levels the strained film's.", "hse06_gap_eV": 1.98, "r2scan_rvv10_gap_without_spin_orbit_coupling_eV": 1.76, "spin_orbit_coupling_included": true, "bare_ionisation_energy_eV": 6.07, "bare_electron_affinity_eV": 4.09}, "fit": "2 cells of AlAs(100) on 2 of NiO(100), with [001] along [01-1], in 34.4 Å² and 100 atoms; the film is strained by +3.6% and +3.5% in the plane and −3.5% along its normal", "values": {"valence_offset_eV": 1.53, "conduction_offset_eV": -1.12, "work_of_separation_J_per_m2": 1.47, "shortest_distance_across_A": 1.8, "interface_dipole_eV": 1.54, "alignment": "straddling (type I), with the lower conduction edge in AlAs and the higher valence edge in AlAs"}, "standard_errors": {}, "definitions": {"valence_offset_eV": "The film's valence edge less the substrate's.", "conduction_offset_eV": "The film's conduction edge less the substrate's.", "work_of_separation_J_per_m2": "The energy to part the interface into two relaxed slabs, with the film still strained.", "shortest_distance_across_A": "The shortest distance between an atom of the substrate and one of the film.", "interface_dipole_eV": "How far joining raises the film's levels against the substrate's, from where a common vacuum level puts them."}, "search": ["the learned potential PET-MAD, with D3's dispersion, relaxed 32 placings of 2 pairs of endings, and has a work of separation of 1.06 J/m² for this one", "NiO ends, before relaxing and in one cell of its face, in Ni₂O₂, Ni₂O₂ at 2.1 Å", "AlAs(100) is made neutral by a partly filled outer plane, and ends, before relaxing and in 2 cells of its face, in Al, As₂ at 1.4 Å, Al₂ at 2.8 Å", "the potential has no spin, and was given Mg in place of Ni"], "other_endings": ["in the same DFT with AlAs ending in As, Al₂ at 1.4 Å, As₂ at 2.8 Å, which ranks 1.35 J/m² behind: valence offset −0.18 eV, conduction offset −2.83 eV, dipole +0.45 eV and work of separation 0.43 J/m², with a bare ionisation energy of 6.69 eV for AlAs and As–Ni nearest across (its joined cell's furthest atom, of Al, moved 0.60 Å; less sure, for states deep in a bare slab's gap)"], "bonding": "shortest distance across 1.80 Å (Al–O, the film's atom first); contacts within 1.17 times their covalent radii and 0.7 Å of both atoms' shortest: Al–O 2.9 per nm² at 1.80 Å, As–Ni 5.8 per nm² at 2.60 Å", "magnetism": ["bulk NiO is antiferromagnetic, with 1.6 µB on Ni, which came lowest from 3 collinear starts in VASP's r²SCAN before it was relaxed, by 170 meV for each magnetic atom; longer and non-collinear orders weren't tried, and the real crystal's may differ", "in our DFT code's spheres, which differ from VASP's, its magnetic atoms nearest the interface have 1.5 µB on Ni, against 1.6 µB on Ni at the bare face; inside the slab they have 1.6 µB on Ni", "NiO's cells are counted as magnetic ones, and its slab's moments needn't cancel", "with spins started as in the bulk, the joined cell has 0.0 µB, and its parts 0.0"], "moments_of_the_structures_atoms_bohr_magnetons": [1.56, 0.06, -1.56, -0.06, 1.58, -0.03, -1.58, 0.03, 1.56, -0.0, -1.56, 0.0, 1.57, -0.0, -1.57, 0.0, 1.57, -0.0, -1.57, -0.0, 1.57, 0.0, -1.57, 0.0, 1.56, 0.02, -1.57, 0.01, 1.57, -0.01, -1.56, -0.05, 1.52, -0.06, -1.51, 0.02, 1.56, 0.06, -1.56, -0.06, 1.58, -0.03, -1.58, 0.03, 1.56, -0.0, -1.56, 0.0, 1.57, -0.0, -1.57, 0.0, 1.57, -0.0, -1.57, 0.0, 1.57, -0.0, -1.57, -0.0, 1.57, -0.01, -1.56, 0.01, 1.56, 0.05, -1.56, 0.01, 1.51, -0.06, -1.52, 0.06, 0.0, 0.0, -0.0, 0.0, -0.0, 0.0, -0.0, 0.0, -0.0, 0.0, -0.0, -0.0, 0.0, 0.0, -0.0, 0.0, -0.0, 0.0, -0.0, -0.0, 0.0, 0.0, -0.0, 0.0, -0.0, 0.03, -0.03, 0.0], "structure": {"cell_A": [[0.0, 5.862, 0.0], [-5.873, 0.0, 0.0], [0.0, 0.0, 50.4]], "symbols": "Ni O Ni O Ni O Ni O Ni O Ni O Ni O Ni O Ni O Ni O Ni O Ni O Ni O Ni O Ni O Ni O Ni O Ni O Ni O Ni O Ni O Ni O Ni O Ni O Ni O Ni O Ni O Ni O Ni O Ni O Ni O Ni O Ni O Ni O Ni O Ni O Al As As Al Al As As Al Al As As Al Al As As Al Al As As Al Al As As Al Al As As Al", "substrate_atoms": 72, "positions_from_the_learned_potential_A": [[-2.94, 5.84, 7.11], [-1.47, 1.44, 7.1], [-2.94, 2.91, 7.11], [-1.47, 4.37, 7.1], [-1.47, 1.44, 9.21], [-2.94, 2.91, 9.23], [-1.47, 4.37, 9.21], [-2.94, 5.84, 9.23], [-2.94, 2.91, 11.31], [-1.47, 4.37, 11.33], [-2.94, 5.84, 11.31], [-1.47, 1.44, 11.33], [-1.47, 4.37, 13.42], [-2.94, 5.84, 13.42], [-1.47, 1.44, 13.42], [-2.94, 2.91, 13.42], [-2.94, 5.84, 15.5], [-1.47, 1.45, 15.5], [-2.94, 2.91, 15.5], [-1.47, 4.38, 15.5], [-1.47, 1.45, 17.57], [-2.94, 2.92, 17.57], [-1.47, 4.38, 17.57], [-2.94, 5.85, 17.57], [-2.94, 2.91, 19.68], [-1.47, 4.38, 19.65], [-2.94, 5.85, 19.68], [-1.47, 1.45, 19.66], [-1.47, 4.38, 21.72], [-2.91, 5.83, 21.77], [-1.47, 1.45, 21.81], [-2.91, 2.94, 21.78], [-2.99, 0.04, 24.05], [-1.46, 1.45, 23.85], [-2.98, 2.87, 23.87], [-1.47, 4.38, 24.28], [-0.0, 5.84, 7.11], [-4.41, 1.44, 7.1], [-0.0, 2.91, 7.11], [-4.41, 4.37, 7.1], [-4.41, 1.44, 9.21], [-0.0, 2.91, 9.23], [-4.41, 4.37, 9.21], [-0.0, 5.84, 9.23], [-0.0, 2.91, 11.31], [-4.41, 4.37, 11.33], [-0.0, 5.84, 11.31], [-4.41, 1.44, 11.33], [-4.4, 4.37, 13.42], [-5.87, 5.84, 13.42], [-4.4, 1.44, 13.42], [-5.87, 2.91, 13.42], [-5.87, 5.84, 15.5], [-4.4, 1.45, 15.5], [-5.87, 2.91, 15.5], [-4.4, 4.38, 15.5], [-4.4, 1.45, 17.57], [-5.87, 2.92, 17.57], [-4.4, 4.38, 17.57], [-5.87, 5.85, 17.57], [-5.87, 2.92, 19.68], [-4.4, 4.38, 19.67], [-5.87, 5.85, 19.68], [-4.4, 1.45, 19.68], [-4.4, 4.38, 21.81], [-0.02, 5.83, 21.78], [-4.4, 1.45, 21.78], [-0.02, 2.94, 21.77], [-5.82, 0.03, 23.86], [-4.4, 1.45, 23.79], [-5.81, 2.86, 24.04], [-4.4, 4.38, 23.85], [-1.46, 1.47, 43.01], [-3.08, 5.71, 43.3], [-5.71, 3.08, 43.3], [-4.41, 1.45, 41.89], [-1.47, 4.39, 41.89], [-0.01, 5.86, 40.49], [-2.92, 2.9, 40.49], [-1.46, 1.45, 39.12], [-4.4, 4.38, 39.12], [-2.93, 5.84, 37.76], [-5.87, 2.91, 37.76], [-4.4, 1.45, 36.39], [-1.46, 4.38, 36.39], [-5.87, 5.84, 35.02], [-2.93, 2.91, 35.02], [-1.46, 1.45, 33.65], [-4.4, 4.38, 33.65], [-2.93, 5.84, 32.29], [-5.87, 2.91, 32.29], [-4.4, 1.45, 30.92], [-1.46, 4.38, 30.93], [-5.87, 5.84, 29.57], [-2.93, 2.92, 29.57], [-1.46, 1.45, 28.2], [-4.4, 4.38, 28.2], [-3.06, 0.11, 26.81], [-5.74, 2.78, 26.81], [-1.46, 4.38, 26.14]], "relaxed_positions_A": [[-2.94, 5.84, 7.11], [-1.47, 1.44, 7.1], [-2.94, 2.91, 7.11], [-1.47, 4.37, 7.1], [-1.47, 1.44, 9.21], [-2.94, 2.91, 9.23], [-1.47, 4.37, 9.21], [-2.94, 5.84, 9.23], [-2.94, 2.91, 11.31], [-1.47, 4.37, 11.33], [-2.94, 5.84, 11.31], [-1.47, 1.44, 11.33], [-1.47, 4.37, 13.42], [-2.94, 5.84, 13.42], [-1.47, 1.44, 13.42], [-2.94, 2.91, 13.42], [-2.94, 5.84, 15.5], [-1.47, 1.45, 15.5], [-2.94, 2.91, 15.5], [-1.47, 4.38, 15.5], [-1.47, 1.45, 17.57], [-2.94, 2.92, 17.57], [-1.47, 4.38, 17.57], [-2.94, 5.85, 17.57], [-2.93, 2.92, 19.66], [-1.47, 4.38, 19.67], [-2.93, 5.85, 19.67], [-1.47, 1.45, 19.65], [-1.47, 4.39, 21.75], [-2.92, 5.84, 21.76], [-1.47, 1.46, 21.76], [-2.91, 2.94, 21.75], [-2.99, 0.05, 23.97], [-1.47, 1.46, 23.78], [-2.99, 2.87, 23.78], [-1.47, 4.39, 24.06], [-0.0, 5.84, 7.11], [-4.41, 1.44, 7.1], [-0.0, 2.91, 7.11], [-4.41, 4.37, 7.1], [-4.41, 1.44, 9.21], [-0.0, 2.91, 9.23], [-4.41, 4.37, 9.21], [-0.0, 5.84, 9.23], [-0.0, 2.91, 11.31], [-4.41, 4.37, 11.33], [-0.0, 5.84, 11.31], [-4.41, 1.44, 11.33], [-4.4, 4.37, 13.42], [-5.87, 5.84, 13.42], [-4.4, 1.44, 13.42], [-5.87, 2.91, 13.42], [-5.87, 5.84, 15.5], [-4.4, 1.45, 15.5], [-5.87, 2.91, 15.5], [-4.4, 4.38, 15.5], [-4.4, 1.45, 17.57], [-5.87, 2.92, 17.57], [-4.4, 4.38, 17.57], [-5.87, 5.85, 17.57], [-5.87, 2.92, 19.67], [-4.4, 4.38, 19.65], [-5.87, 5.85, 19.66], [-4.4, 1.45, 19.65], [-4.4, 4.39, 21.76], [-0.02, 5.83, 21.75], [-4.4, 1.46, 21.71], [-0.01, 2.94, 21.76], [-5.82, 0.05, 23.78], [-4.4, 1.46, 23.68], [-5.82, 2.86, 23.97], [-4.4, 4.39, 23.78], [-1.46, 1.48, 42.83], [-3.08, 5.71, 43.11], [-5.71, 3.09, 43.11], [-4.41, 1.46, 41.7], [-1.47, 4.39, 41.7], [-0.01, 5.86, 40.3], [-2.92, 2.9, 40.3], [-1.46, 1.45, 38.93], [-4.4, 4.38, 38.93], [-2.93, 5.85, 37.57], [-5.87, 2.92, 37.57], [-4.4, 1.45, 36.2], [-1.46, 4.38, 36.2], [-5.87, 5.85, 34.83], [-2.93, 2.92, 34.83], [-1.46, 1.45, 33.47], [-4.4, 4.38, 33.47], [-2.93, 5.85, 32.1], [-5.87, 2.92, 32.1], [-4.4, 1.45, 30.73], [-1.46, 4.38, 30.73], [-5.87, 5.85, 29.36], [-2.93, 2.92, 29.36], [-1.46, 1.45, 27.97], [-4.4, 4.38, 27.96], [-3.06, 0.12, 26.57], [-5.74, 2.79, 26.56], [-1.46, 4.39, 25.86]], "largest_force_eV_per_A": 0.058}, "notes_on_the_results": {"warnings": ["AlAs's bare levels, and so the dipole, are those of its partly filled plane, and may be far from a real surface's. So may the line-up, where the crystals hardly bond.", "Alone, the slab of AlAs has rearranged, moving an atom of Al by 1.5 Å. Its bare levels are that slab's, and the work is measured against it."]}, "run_times": ["structure search with the learned potential PET-MAD and D3 (100 atoms): 182 s on 16 vCPUs (AMD EPYC).", "r²SCAN+rVV10 potentials and edges of a bulk crystal in our DFT code, 2 runs (2 to 4 atoms): 4 to 7 s each on 16 vCPUs (AMD EPYC).", "HSE06 band edges of a bulk crystal in our DFT code, 2 runs (2 to 4 atoms): 6 to 9 s each on 16 vCPUs (AMD EPYC).", "r²SCAN+rVV10 relaxation of a slab in our DFT code, 6 runs (28 to 100 atoms): 59 to 2,989 s each on 16 vCPUs (AMD EPYC, Intel Xeon).", "r²SCAN+rVV10 single point of a slab in our DFT code, 5 runs (28 to 100 atoms): 13 to 286 s each on 16 vCPUs (AMD EPYC)."]}